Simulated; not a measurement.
{"reaction": "Ru(acac)2(CO)2 + (CH3)2NNH2 → Ru(CH3N(CH3)NH)(acac)(CO)2 + Hacac", "what": "Protolysis in the gas: the CH3N(CH3)NH of (CH3)2NNH2 takes the place of acac on Ru, and that leaves with its H.", "abbreviations": {"Hacac": "acetylacetone (enol), C5H8O2", "acac": "acetylacetonate, C5H7O2"}, "about": "One reaction of two uncharged molecules in the gas. The first is a precursor for atomic layer or chemical vapour deposition, a fragment of one or the product of its earlier exchanges, and the other a co-reactant, etchant, by-product or radical that it may meet. Such reactions run where doses overlap, and are only analogues of those on a surface. The reaction was listed by rule, so the same pair may react faster in another way, and its molecules may never have been made. Each is taken as a monomer, though some, such as BH3 and many of Al's, dimerise. Formulas show which atoms are joined, and no multiple bonds.", "method": {"program": "PySCF 2.15.1, in Gaussian basis sets with density fitting. Elements beyond Kr have scalar-relativistic core potentials, and lighter ones no relativity.", "search": "The learned potential OrbMol-v2 searched each molecule's shapes, conformers and spins. It sought the path from random guesses with the bonds half made, and by drawing the free molecules together, and followed each saddle down on both sides. Isomers of one complex are taken to interconvert freely.", "structures": "The lowest few forms of each molecule and the lowest path's saddles were relaxed in ωB97X-D3(BJ), in def2-TZVP with def2-SVP on C and H. So were that path's intermediates, and the reactants' complex and the deepest one where the potential binds them by over 34 kJ/mol, in one whole spin. That functional also gave the harmonic vibrations (by finite differences), the dipoles, the Mayer bond orders and the Hirshfeld charges, whose free atoms are spherical, spin-restricted Hartree–Fock ones.", "energies": "Single points on those structures in def2-TZVPD, with no counterpoise correction. ωB97M-V is the main method, and each molecule has the spin that is lowest in it. Open shells are unrestricted, and so is a singlet saddle, pair's complex or molecule with a partly filled d shell, where ωB97X-D3(BJ) finds that lower. Those states were tested for stability only in that functional, from which the others start. The d⁰ molecules of Cr, Ru and Os were tested too, unless a doubt says otherwise, but are taken as open shells only where all four functionals prefer that by 8 kJ/mol or more, since exact exchange favours it. Other singlet molecules are restricted and untested. r²SCAN has no exact exchange, and usually puts barriers too low. Spin–orbit coupling is left out, but for the levels of free O, OH and halogen atoms, which are from separate first-order PBE0 runs in our DFT code.", "thermal_terms": "Ideal gases at 1 bar, of rigid rotors with unscaled harmonic vibrations, each in one conformer. The entropy of modes under about 100 cm⁻¹ is damped by Grimme's formula. All the methods share these terms.", "rates": "Transition-state theory from the free reactants over each saddle, with Eckart's tunnelling. That is in series with their meeting, as hard spheres 5 Å across, and with the products' parting, by detailed balance with such a meeting (or for a single product, with its falling apart at kT/h). They're forward rates, in the limit of high pressure, with any complex in a steady state. An error of 10 kJ/mol changes one eightfold at 300 °C. The shared entropies' error can be tenfold too, and isn't in the spread."}, "known_errors": ["Against measurements on small molecules, ωB97M-V missed three of our five marks. Its reaction enthalpies are off by 7 kJ/mol on average (8%) in 27 cases with no transition metal, which passed, and by 20 (24%) in 14 with one, which missed. Its 16 rates of abstraction are off threefold on average, which passed. Its 12 other rates are off twentyfold, and their changes between like cases by 106%, which missed. The worst are its only two of transition metals: Ti(NMe2)4 with NH3 is ten million times too slow, for no known reason, and Fe(CO)4 with H2, which changes spin, 20,000 times too fast. Its 20 activation energies are off by 7 kJ/mol (42%), which missed. In that order CCSD(T), which lacks that Ti case, is off by 6%, 16%, elevenfold, eightfold and 21%. Four more cases have no calculated rate. Nearly all the rates are of silanes and germanes, and none is of Mo, W, Ru, Rh or Ir, nor of an exchange between centres, a silylation, an addition to an oxo or a transfer of O.", "In 47 random cases with a rate, most of them small, a separate search from other random starts gave one over ten times higher in 1 (2%), by 300,000 times, and over ten times lower in 2.", "DFT refines only the potential's lowest saddle for a stage, unless that fails. "], "molecules": {"Ru(acac)2(CO)2": {"spin": "singlet", "reacting_bonds": ["Ru–O 2.05 Å, order 0.52; summed over that group's 2 donor atoms, 0.96"], "charges_e": ["Ru +0.45"], "dipole_D": 2.99, "symmetry_number": 2}, "(CH3)2NNH2": {"spin": "singlet", "reacting_bonds": ["H–N 1.01 Å, order 0.99"], "dipole_D": 1.7, "symmetry_number": 1}, "Ru(CH3N(CH3)NH)(acac)(CO)2": {"spin": "singlet", "reacting_bonds": ["Ru–N 2.03 Å, order 0.79; summed over that group's 2 donor atoms, 1.15"], "charges_e": ["Ru +0.39"], "dipole_D": 4.8, "symmetry_number": 1}, "Hacac": {"spin": "singlet", "reacting_bonds": ["H–O 1.01 Å, order 0.86"], "dipole_D": 3.23, "symmetry_number": 1}}, "reaction_enthalpy_at_298_K_kJ_mol": {"ωB97M-V": 69.6, "PW6B95-D3(BJ)": 61.7, "PBE0-D3(BJ)": 56.6, "r²SCAN-D4": 58.5, "range": "13.0 kJ/mol, 21% of their mean size", "signs": "agree"}, "of_which_zero_point_kJ_mol": 0.5, "reaction_entropy_at_298_K_J_mol_K": 9.7, "ωB97M-V_reaction_free_energy_at_1_bar_kJ_mol": {"100 °C": 65.7, "200 °C": 64.2, "300 °C": 62.8, "400 °C": 61.2}, "paths": [{"whole_spin": "singlet", "tries": 288, "path": "The lowest that one search found. A lower one may exist.", "another_search": "Those tries were in two searches, of which the other gave a path that DFT didn't confirm whole.", "stages": [{"saddle_between": "the reactants' complex and the products' complex, by descents in DFT", "imaginary_mode_cm-1": "148i", "enthalpy_over_the_free_reactants_at_298_K_kJ_mol": {"ωB97M-V": 71.1, "PW6B95-D3(BJ)": 76.2, "PBE0-D3(BJ)": 67.2, "r²SCAN-D4": 69.3, "range": "9.0 kJ/mol, 13% of their mean size", "signs": "agree"}, "of_which_zero_point_kJ_mol": -3.7, "entropy_at_298_K_J_mol_K": -185.8, "parting": ["Ru–O 2.23 Å, order 0.26", "H–N 1.71 Å, order 0.13"], "forming": ["Ru–N 2.02 Å, order 0.81; summed over that group's 2 donor atoms, 0.84", "H–O 1.04 Å, order 0.75"], "charge_on_the_first_reactants_atoms_e": 0.04, "structure_Å": "Ru 0.00 0.00 0.00; C -1.18 -3.86 1.63; H -0.77 -4.87 1.56; H -1.18 -3.53 2.68; H -2.23 -3.87 1.29; C -0.41 -2.85 0.80; O -0.86 -1.66 0.88; C 0.68 -3.29 0.04; H 0.94 -4.34 0.11; C 1.42 -2.51 -0.88; C 2.48 -3.19 -1.72; H 2.18 -3.14 -2.78; H 3.43 -2.63 -1.63; H 2.64 -4.24 -1.44; O 1.27 -1.28 -1.11; C -1.43 -1.98 -2.80; H -0.90 -2.65 -2.10; H -1.97 -2.60 -3.53; H -0.67 -1.38 -3.31; C -2.37 -1.10 -2.05; O -1.75 -0.11 -1.38; C -3.72 -1.28 -2.05; H -4.10 -2.11 -2.65; C -4.68 -0.44 -1.33; C -6.14 -0.80 -1.50; H -6.77 -0.12 -0.91; H -6.31 -1.84 -1.16; H -6.43 -0.75 -2.56; O -4.34 0.52 -0.64; C 0.66 1.55 -0.84; O 1.07 2.48 -1.36; C 1.22 0.18 1.34; O 1.98 0.27 2.20; C -2.80 3.00 0.92; H -3.46 2.63 1.73; H -3.27 2.74 -0.04; H -2.73 4.10 1.00; N -1.46 2.42 0.98; C -0.80 2.76 2.23; H -1.31 2.32 3.11; H 0.24 2.40 2.21; H -0.78 3.86 2.35; N -1.55 1.02 0.79; H -1.88 0.58 1.65; H -2.25 0.41 -0.64"}], "lowest_complexes_found": [{"what": "the reactants' complex", "enthalpy_over_the_free_reactants_at_298_K_kJ_mol": {"ωB97M-V": -28.4, "PW6B95-D3(BJ)": -23.0, "PBE0-D3(BJ)": -26.6, "r²SCAN-D4": -25.0, "range": "5.4 kJ/mol, 21% of their mean size", "signs": "agree"}, "entropy_at_298_K_J_mol_K": -182.9, "parting": ["Ru–O 2.08 Å, order 0.46; summed over that group's 2 donor atoms, 0.49", "H–N 1.04 Å, order 0.90"], "forming": ["Ru–N 2.08 Å, order 0.60; summed over that group's 2 donor atoms, 0.63", "H–O 1.78 Å, order 0.09"], "charge_on_the_first_reactants_atoms_e": -0.19}]}], "rates": {"°C": [100, 200, 300, 400], "log10_rate_constant_cm3_per_molecule_and_s": {"ωB97M-V": [-26.2, -24.0, -22.5, -21.5], "PW6B95-D3(BJ)": [-26.9, -24.5, -23.0, -21.8], "PBE0-D3(BJ)": [-25.6, -23.5, -22.1, -21.2], "r²SCAN-D4": [-25.9, -23.8, -22.3, -21.3], "range": [1.3, 1.0, 0.9, 0.6]}, "ωB97M-V_log10_chance_per_collision": [-16.7, -14.5, -13.1, -12.1], "ωB97M-V_limited_at_300_°C_by": "a saddle", "ωB97M-V_tunnelling_factor_at_the_highest_saddle": [1.0, 1.0, 1.0, 1.0]}, "run_times": ["search over shapes, conformers and spins, with the learned potential OrbMol-v2, 2 runs (30 to 33 atoms): 247 to 311 s each on 16 vCPUs (AMD EPYC).", "ωB97X-D3(BJ) relaxations and vibrations, and single points in four functionals, in PySCF (33 atoms): 7,561 s on 32 vCPUs (AMD EPYC).", "search over shapes, conformers and spins, with the learned potential OrbMol-v2, 2 runs (12 to 15 atoms): 20 to 67 s each on 4 vCPUs (AMD EPYC, Intel Xeon).", "ωB97X-D3(BJ) relaxations and vibrations, and single points in four functionals, in PySCF (12 atoms): 291 s on 4 vCPUs (AMD EPYC).", "ωB97X-D3(BJ) relaxations and vibrations, and single points in four functionals, in PySCF (30 atoms): 11,264 s on 16 vCPUs (AMD EPYC).", "ωB97X-D3(BJ) relaxations and vibrations, and single points in four functionals, in PySCF (15 atoms): 399 s on 8 vCPUs (AMD EPYC).", "search for a reaction's path, with the learned potential OrbMol-v2, 2 runs (45 atoms): 4,978 to 5,734 s each on 16 vCPUs (AMD EPYC).", "a saddle search in PySCF, with no result as it passed its time limit: 60,004 s on 32 vCPUs (AMD EPYC).", "ωB97X-D3(BJ) saddle search and vibrations, and single points in four functionals, in PySCF (45 atoms): 34,231 s on 60 vCPUs (AMD EPYC).", "ωB97X-D3(BJ) relaxation of a complex, its vibrations, and single points in four functionals, in PySCF, 2 runs (45 atoms): 16,869 to 24,752 s each on 32 vCPUs (AMD EPYC, Intel Xeon).", "search for a reaction's path, with the learned potential OrbMol-v2 (45 atoms): 3,361 s on 32 vCPUs (AMD EPYC).", "ωB97X-D3(BJ) saddle search and vibrations, and single points in four functionals, in PySCF (45 atoms): 54,095 s on 32 vCPUs (AMD EPYC)."]}